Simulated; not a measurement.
{"material": "Fd-3m Co₃O₄(100) on Fm-3m BaO(100)", "family": "junctions of semiconductors and insulators", "design": {"substrate": "BaO", "film": "Co3O4", "fit": 1}, "method": "One abrupt interface between two stoichiometric slabs in vacuum, at 0 K, with the film strained to the substrate. Indices are on the axes of each space group's standard setting. Each crystal was relaxed beforehand in r²SCAN+rVV10 in VASP. The learned potential PET-MAD ranked its faces and endings, and with D3 chose the arrangement, and but for magnetic metals and some other magnets set the film's thinning and inner displacements and each slab's far face, which DFT holds as they are. r²SCAN+rVV10 in our DFT code (PAW, 480 eV, dipole correction) relaxed up to 6 Å on each side of the interface, and the same atoms of each slab alone, for up to three pairs of endings. The values are those of the pair with the highest work of separation less the cost of its two cuts, which is the potential's less what the bare slabs gain in DFT. Band edges are those of the unstrained bulk crystals in HSE06, plus any spin–orbit shift from r²SCAN in VASP, lined up by the atoms' potentials in each slab's middle, and followed to the interface along any field there.", "check_against_measurements": {"summary": "The valence offsets were compared with published measurements on 103 pairs, whatever face was measured, and the conduction offsets on 40, many of them derived from measured gaps. They were 0.91 and 0.93 eV off (root mean square). Half of the valence offsets were within 0.38 eV, but 19 missed by over 1 eV, and the worst by 3.9 eV. Sorted afterwards, those with a face that is said to be made neutral by a partly filled plane, or with a warning of a field, did no better than predicting no change, and those with a gap of over 6 eV were about 1.2 eV off. The work and the dipole are unchecked. About a fifth of the library was added after this comparison: most of its magnets, ordered alloys and semimetals, every crystal of over 24 atoms, and those with Pr, Nd or a noble gas.", "properties": {"valence offset": {"bar": "missed, with a mean error in a change of 0.92 eV, against a bar of 0.35 and 1.76 for predicting no change", "least_change_taken_as_resolved": "0.95 eV"}, "conduction offset": {"bar": "missed, with a mean error in a change of 0.70 eV, against a bar of 0.35 and 1.42 for predicting no change", "least_change_taken_as_resolved": "0.95 eV"}}}, "known_limit": "Our DFT code often warns that a k-mesh, which is shifted off Γ, lacks the crystal's symmetry. For 107 bulk crystals with that warning, the HSE06 gaps were within 0.1 eV of VASP's. Its effect on the slabs is untested.", "warnings": ["HSE06 can miss a magnet's gap by over 1 eV. It makes those of iron(III)'s and chromium(III)'s oxides too wide, and those of manganese(II)'s compounds too narrow.", "Nothing tests how far the two crystals would react in time, or whether this interface could be grown. Other faces, endings or oxygen contents can give very different values."], "caution": "Some of these results are doubtful; see the notes after them.", "substrate": {"formula": "BaO", "space_group": "Fm-3m", "lattice_lengths_A": [5.516, 5.516, 5.516], "face": "(100)", "cells_in_the_ending": 1, "outer_planes_before_relaxing": "BaO, BaO at 2.8 Å", "on_the_relaxed_bare_face": "each element's outermost atom lies at a depth of 0.0 Å for Ba and 0.1 Å for O", "hse06_gap_eV": 3.23, "r2scan_rvv10_gap_without_spin_orbit_coupling_eV": 2.27, "spin_orbit_coupling_included": true, "bare_ionisation_energy_eV": 4.07, "bare_electron_affinity_eV": 0.84}, "film": {"formula": "Co3O4", "space_group": "Fd-3m", "lattice_lengths_A": [8.024, 8.024, 8.024], "face": "(100)", "cells_in_the_ending": 1, "outer_planes_before_relaxing": "CoO₂, Co at 1.1 Å, Co₂O₄ at 2.1 Å (the cut goes through a plane of Co₂O₄, and leaves it partly filled, with CoO₂)", "on_the_relaxed_bare_face": "each element's outermost atom lies at a depth of 0.0 Å for O and 0.3 Å for Co", "space_group_note": "The group is that without the spins. The cell was relaxed in a magnetic order of lower symmetry.", "note": "The lattice lengths are the unstrained crystal's, and the bare levels the strained film's.", "hse06_gap_eV": 3.2, "r2scan_rvv10_gap_without_spin_orbit_coupling_eV": 1.04, "spin_orbit_coupling_included": false, "bare_ionisation_energy_eV": 7.19, "bare_electron_affinity_eV": 3.99}, "fit": "1 cell of Co₃O₄(100) on 2 of BaO(100), with [01-1] along [001], in 30.4 Å² and 105 atoms; the film is strained by −2.8% and −2.8% in the plane and +3.0% along its normal", "values": {"valence_offset_eV": -0.91, "conduction_offset_eV": -0.93, "work_of_separation_J_per_m2": 2.07, "shortest_distance_across_A": 1.82, "interface_dipole_eV": 2.21, "alignment": "staggered (type II), with the lower conduction edge in Co₃O₄ and the higher valence edge in BaO"}, "standard_errors": {}, "definitions": {"valence_offset_eV": "The film's valence edge less the substrate's.", "conduction_offset_eV": "The film's conduction edge less the substrate's.", "work_of_separation_J_per_m2": "The energy to part the interface into two relaxed slabs, with the film still strained.", "shortest_distance_across_A": "The shortest distance between an atom of the substrate and one of the film.", "interface_dipole_eV": "How far joining raises the film's levels against the substrate's, from where a common vacuum level puts them."}, "search": ["the learned potential PET-MAD, with D3's dispersion, relaxed 32 placings, and has a work of separation of 2.43 J/m² for this one", "BaO ends, before relaxing and in one cell of its face, in BaO, BaO at 2.8 Å", "Co₃O₄ ends, before relaxing and in one cell of its face, in CoO₂, Co at 1.1 Å, Co₂O₄ at 2.1 Å (the cut goes through a plane of Co₂O₄, and leaves it partly filled, with CoO₂)", "the potential has no spin, and was given Ni in place of Co", "in the search, magnetic Co₃O₄ kept its bulk's structure throughout"], "other_endings": [], "bonding": "shortest distance across 1.82 Å (Co–O, the film's atom first); contacts within 1.17 times their covalent radii and 0.7 Å of both atoms' shortest: Co–O 3.3 per nm² at 1.82 Å, O–Ba 13.1 per nm² at 2.63–2.94 Å", "magnetism": ["bulk Co₃O₄ is antiferromagnetic, with 2.5 µB on Co, which came lowest from 2 collinear starts in VASP's r²SCAN before it was relaxed, by 16 meV for each magnetic atom; longer and non-collinear orders weren't tried, and the real crystal's may differ", "in our DFT code's spheres, which differ from VASP's, its magnetic atoms nearest the interface have 2.2 µB on Co, against 2.5 µB on Co at the bare face; inside the slab they have 2.3 µB on Co", "Co₃O₄'s cells are counted as magnetic ones, and its slab's moments needn't cancel", "with spins started as in the bulk, the joined cell has −1.0 µB, and its parts −3.0"], "moments_of_the_structures_atoms_bohr_magnetons": [0.0, -0.0, -0.0, -0.0, 0.0, -0.0, -0.0, -0.0, 0.0, -0.0, -0.0, -0.0, 0.0, 0.06, 0.0, -0.0, -0.0, -0.0, 0.0, -0.0, -0.0, 0.0, 0.0, -0.0, -0.0, 0.0, -0.0, -0.01, -0.46, 0.65, 0.01, -2.48, 0.12, -0.02, -0.04, -0.03, -0.08, -0.07, 2.28, -0.06, -0.06, -0.0, -0.0, 0.04, 0.04, -2.31, 0.05, 0.05, -0.0, -0.0, -0.05, -0.05, 2.3, -0.05, -0.05, -0.0, -0.0, 0.05, 0.05, -2.3, 0.05, 0.05, -0.0, -0.0, -0.05, -0.05, 2.3, -0.05, -0.05, -0.0, -0.0, 0.05, 0.05, -2.3, 0.05, 0.05, -0.0, -0.0, -0.05, -0.05, 2.3, -0.05, -0.05, -0.0, -0.0, 0.05, 0.04, -2.29, 0.05, 0.05, -0.02, -0.01, -0.07, -0.05, 2.3, -0.04, -0.07, 0.03, -0.08, 0.05, 0.14, -2.2, 0.14, 1.49, -0.02], "structure": {"cell_A": [[3.901, 3.901, 0.0], [-3.901, 3.901, 0.0], [0.0, 0.0, 56.0]], "symbols": "Ba O Ba O Ba O Ba O Ba O Ba O Ba O Ba O Ba O Ba O Ba O Ba O Ba O Ba O O Co O Co O O Co Co O O Co O O Co Co O O Co O O Co Co O O Co O O Co Co O O Co O O Co Co O O Co O O Co Co O O Co O O Co Co O O Co O O Co Co O O Co O O Co Co O O Co O O Co Co O O Co O Co O", "substrate_atoms": 28, "positions_from_the_learned_potential_A": [[-0.0, 3.9, 7.3], [-1.96, 5.84, 7.44], [1.95, 1.95, 10.03], [-0.01, 3.9, 9.97], [-0.0, 3.9, 12.81], [1.95, 1.95, 12.81], [-1.95, 5.85, 15.57], [-0.0, 3.9, 15.57], [0.0, 3.9, 18.33], [1.95, 1.95, 18.33], [-1.95, 5.84, 21.12], [0.01, 3.92, 20.99], [-0.03, 0.06, 23.94], [-1.93, 5.82, 24.0], [-0.0, 7.8, 7.3], [1.95, 5.84, 7.44], [-1.95, 1.95, 10.03], [3.89, 3.9, 9.97], [0.0, 0.0, 12.81], [1.95, 5.85, 12.81], [-1.95, 1.95, 15.57], [0.0, 0.0, 15.57], [0.0, 0.0, 18.33], [1.95, 5.85, 18.33], [1.94, 5.86, 21.09], [0.01, 0.02, 21.05], [0.01, 3.86, 24.03], [-1.83, 1.99, 23.52], [-0.0, 3.98, 48.7], [0.1, 5.83, 48.59], [-3.7, 3.78, 48.49], [1.07, 2.91, 47.56], [-1.95, 3.78, 46.63], [0.2, 5.93, 46.63], [-3.8, 3.88, 46.52], [-1.85, 1.93, 46.52], [2.15, 3.98, 46.42], [-0.0, 1.83, 46.42], [-0.88, 4.86, 45.49], [-1.75, 1.83, 44.56], [-0.0, 0.08, 44.56], [0.1, 1.93, 44.46], [2.05, 3.88, 44.46], [1.95, 2.03, 44.35], [0.2, 3.78, 44.35], [-2.83, 2.91, 43.42], [1.95, 3.78, 42.5], [0.2, 2.03, 42.5], [0.1, 3.88, 42.39], [-1.85, 5.83, 42.39], [-1.75, 3.98, 42.28], [-0.0, 5.73, 42.28], [-0.88, 0.96, 41.36], [-1.75, 5.73, 40.43], [-0.0, 3.98, 40.43], [0.1, 5.83, 40.32], [-1.85, 3.88, 40.32], [-1.95, 2.03, 40.22], [-3.7, 3.78, 40.22], [1.07, 2.91, 39.29], [-1.95, 3.78, 38.36], [0.2, 5.93, 38.36], [-3.8, 3.88, 38.26], [-1.85, 1.93, 38.26], [2.15, 3.98, 38.15], [-0.0, 1.83, 38.15], [-0.88, 4.86, 37.22], [-1.75, 1.83, 36.3], [-0.0, 0.08, 36.3], [0.1, 1.93, 36.19], [2.05, 3.88, 36.19], [1.95, 2.03, 36.08], [0.2, 3.78, 36.08], [-2.83, 2.91, 35.16], [1.95, 3.78, 34.23], [0.2, 2.03, 34.23], [0.1, 3.88, 34.12], [-1.85, 5.83, 34.12], [-1.75, 3.98, 34.02], [-0.0, 5.73, 34.02], [-0.88, 0.96, 33.09], [-1.75, 5.73, 32.16], [-0.0, 3.98, 32.16], [0.1, 5.83, 32.05], [-1.85, 3.88, 32.05], [-1.95, 2.03, 31.95], [-3.7, 3.78, 31.95], [1.07, 2.91, 31.02], [-1.95, 3.78, 30.09], [0.2, 5.93, 30.09], [-3.8, 3.88, 29.99], [-1.85, 1.93, 29.99], [2.15, 3.98, 29.88], [-0.0, 1.83, 29.88], [-0.88, 4.86, 28.95], [-1.75, 1.83, 28.03], [-0.0, 0.08, 28.03], [0.1, 1.93, 27.92], [2.05, 3.88, 27.92], [1.95, 2.03, 27.81], [0.2, 3.78, 27.81], [-2.83, 2.91, 26.89], [0.2, 2.03, 25.96], [-1.85, 5.83, 25.85], [-0.0, 5.73, 25.75]], "relaxed_positions_A": [[-0.0, 3.9, 7.3], [-1.96, 5.84, 7.44], [1.95, 1.95, 10.03], [-0.01, 3.9, 9.97], [0.0, 3.9, 12.81], [1.95, 1.95, 12.81], [-1.95, 5.85, 15.57], [0.0, 3.9, 15.57], [0.0, 3.9, 18.33], [1.95, 1.95, 18.33], [-1.97, 5.86, 21.08], [0.01, 3.91, 21.15], [-0.09, 0.09, 23.82], [-2.05, 5.85, 23.98], [-0.0, 7.8, 7.3], [1.95, 5.84, 7.44], [-1.95, 1.95, 10.03], [3.89, 3.9, 9.97], [0.0, 0.0, 12.81], [1.95, 5.85, 12.81], [-1.95, 1.95, 15.57], [0.0, 0.0, 15.57], [0.0, 0.0, 18.33], [1.95, 5.85, 18.33], [1.92, 5.88, 21.08], [-0.04, 0.02, 21.08], [-0.05, 3.9, 23.99], [-1.92, 2.12, 23.56], [0.06, 3.98, 48.68], [0.16, 5.83, 48.57], [-3.64, 3.78, 48.46], [1.13, 2.91, 47.54], [-1.89, 3.78, 46.61], [0.26, 5.94, 46.61], [-3.74, 3.88, 46.5], [-1.79, 1.93, 46.5], [2.21, 3.98, 46.4], [0.06, 1.83, 46.4], [-0.82, 4.86, 45.47], [-1.69, 1.83, 44.54], [0.06, 0.08, 44.54], [0.16, 1.93, 44.44], [2.11, 3.88, 44.44], [2.01, 2.03, 44.33], [0.26, 3.78, 44.33], [-2.77, 2.91, 43.4], [2.01, 3.78, 42.47], [0.26, 2.03, 42.47], [0.16, 3.88, 42.37], [-1.79, 5.83, 42.37], [-1.69, 3.98, 42.26], [0.06, 5.73, 42.26], [-0.82, 0.96, 41.33], [-1.69, 5.73, 40.41], [0.06, 3.98, 40.41], [0.16, 5.83, 40.3], [-1.79, 3.88, 40.3], [-1.89, 2.03, 40.19], [-3.64, 3.78, 40.19], [1.13, 2.91, 39.27], [-1.89, 3.78, 38.34], [0.26, 5.94, 38.34], [-3.74, 3.88, 38.23], [-1.79, 1.93, 38.23], [2.21, 3.98, 38.13], [0.06, 1.83, 38.13], [-0.82, 4.86, 37.2], [-1.69, 1.83, 36.27], [0.06, 0.08, 36.27], [0.16, 1.93, 36.17], [2.11, 3.88, 36.17], [2.01, 2.03, 36.06], [0.26, 3.78, 36.06], [-2.77, 2.91, 35.13], [2.01, 3.78, 34.21], [0.26, 2.03, 34.21], [0.16, 3.88, 34.1], [-1.79, 5.83, 34.1], [-1.69, 3.98, 33.99], [0.06, 5.73, 33.99], [-0.82, 0.96, 33.07], [-1.69, 5.73, 32.14], [0.06, 3.98, 32.14], [0.16, 5.83, 32.03], [-1.79, 3.88, 32.03], [-1.89, 2.03, 31.93], [-3.64, 3.78, 31.93], [1.12, 2.9, 31.02], [-1.87, 3.81, 30.13], [0.23, 5.9, 30.13], [-3.74, 3.88, 29.99], [-1.79, 1.93, 30.0], [2.19, 3.95, 29.88], [0.08, 1.85, 29.83], [-0.81, 4.82, 28.9], [-1.72, 1.83, 28.1], [0.09, 0.03, 28.09], [0.15, 1.92, 27.88], [2.08, 3.85, 27.98], [2.03, 2.0, 27.72], [0.28, 3.77, 27.8], [-2.98, 2.63, 26.99], [0.22, 1.8, 26.03], [-1.94, 5.86, 25.8], [-0.19, 6.04, 25.69]], "largest_force_eV_per_A": 0.069}, "notes_on_the_results": {"warnings": ["Alone, the slab of Co₃O₄ has states deep in its gap, as a face that isn't fully reconstructed does. Its bare levels, the dipole and the work may therefore be far from a real surface's, and so may the line-up where the crystals hardly bond."]}, "run_times": ["structure search with the learned potential PET-MAD and D3 (105 atoms): 147 s on 16 vCPUs (AMD EPYC).", "r²SCAN+rVV10 potentials and edges of a bulk crystal in our DFT code, 2 runs (2 to 14 atoms): 4 to 15 s each on 16 vCPUs (AMD EPYC).", "HSE06 band edges of a bulk crystal in our DFT code, 2 runs (2 to 14 atoms): 5 to 31 s each on 16 vCPUs (AMD EPYC).", "r²SCAN+rVV10 relaxation of a slab in our DFT code, 4 runs (28 to 105 atoms): 21 to 3,866 s each on 16 vCPUs (AMD EPYC, Intel Xeon).", "r²SCAN+rVV10 single point of a slab in our DFT code, 3 runs (28 to 105 atoms): 9 to 490 s each on 16 vCPUs (AMD EPYC, Intel Xeon)."]}